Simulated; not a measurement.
{"formula": "SrCuF5", "space_group": "C2/c", "property": "orbital make-up of the electronic states", "method": {"name": "r²SCAN, with Löwdin's projections of the states", "program": "our DFT code", "known_error": "In our tests on 61 crystals, our DFT code and VASP agreed within 0.05 eV on a centre and 1 point on a share nine times in ten, but another choice of orbitals often changes a share by 10 to 60% of itself, and typically moves a centre by 0.1 eV, or by 0.3 for an early metal's d and 0.7 for a metal's p."}, "notes": ["Our DFT code projects the states on free atoms' orbitals, made orthogonal by Löwdin's method, and our own script averages over energy, so counts and shares are approximate.", "A shell's centre is the mean energy of the middle 80% of its filled states, over all its element's atoms, and its marks are the means around their 10% and 90% points. Its count includes its share of the bonds, so a formally empty shell has one too.", "What a shell has below the lowest energy that is counted, as in the 2s bands of N, O and F, is left out, so its count can be short.", "Energies are from the valence-band top, and states are counted down to −12 eV. A shell may have gaps between its marks, so its centre is a mean and needn't be a level. Weight in a distant band can pull a mark far out, and the centre too.", "The shares of the highest filled and the lowest empty state are means over any states that are degenerate with them. Those within 0.3 eV can differ, since a flatter band nearby can outweigh that state.", "The rest of the states lies in shells that aren't named, such as most elements' outer s, or in no orbital, as between the atoms. Most metals' empty p shells aren't projected on, so their neighbours' counts and shares take in part of that weight.", "The empty d shell of Sr is projected on for the shares, and not for the counts.", "The d shell of Sr is wide enough to take in part of the neighbours' states, so its weight in the filled states can be too high.", "The remaining notes are on the crystal's structure and ground state.", "r²SCAN can choose the wrong magnetic order, or give one to a crystal that really has none."], "caution": "The crystal's structure or ground state is in some doubt; see the notes after the results.", "structure": {"cell": {"a": 9.237, "b": 6.625, "c": 7.688, "beta": 114.74}, "sites": [["Sr", "4e", 0, 0.4523, 0.25], ["Cu", "4a", 0, 0, 0], ["F", "4e", 0, 0.0559, 0.25], ["F", "8f", 0.0187, 0.2809, 0.9769], ["F", "8f", 0.2184, 0.028, 0.6126]], "relaxed_in": "r²SCAN", "starting_structure": "a guess, made by putting other elements into another crystal's structure, and relaxing or resizing it with learned potentials"}, "values": {"filled_shells": {"Cu 3d": {"electrons_per_atom": 8.6, "centre_eV": -3.38, "lower_mark_eV": -5.4, "upper_mark_eV": -0.9}, "F 2p": {"electrons_per_atom": 5.7, "centre_eV": -1.89, "lower_mark_eV": -4.2, "upper_mark_eV": -0.5}}, "shares_within_0.3_eV_of_the_valence_band_top_percent": {"F 2p": 67, "Cu 3d": 28, "Sr 4d": 1, "the rest": 3}, "shares_within_0.3_eV_of_the_conduction_band_bottom_percent": {"Cu 3d": 60, "F 2p": 36, "the rest": 3}, "shares_of_the_highest_filled_state_percent": {"F 2p": 69, "Cu 3d": 27, "Sr 4d": 1, "the rest": 3}, "shares_of_the_lowest_empty_state_percent": {"Cu 3d": 63, "F 2p": 33, "the rest": 3}}, "ground_state": {"method": "r²SCAN", "program": "our DFT code", "energy_above_hull_meV_per_atom": 12, "magnetic_order": "antiferromagnetic"}, "notes_on_the_results": {"notes": ["The remaining notes are on the crystal's structure and ground state.", "Without a U, the gap in r²SCAN of a compound with moments on an open d shell can be several times too narrow."]}, "run_times": {"this_property": ["Our DFT code, r²SCAN single point with density of states, 2 runs (14 atoms, 100 k-points, 968-point k-mesh for the density of states, spin-polarised): 76 to 81 s each on 16 vCPUs (AMD EPYC).", "Of these, the runs added for the analysis of the shells (methods run: r²SCAN) used 22 vCPU-minutes.", "Of these, the runs added for the analysis of the band edges (methods run: r²SCAN) used 20 vCPU-minutes.", "A calculation may also rest on runs that weren't added for it."]}}